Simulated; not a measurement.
{"series": "Adsorption of compounds of Ru on GaN(0001), with OH on three in four of the top Ga atoms and H₂O on the rest", "what_changes": "the ligands", "about": "These values are gathered from the members' own records, and the series may have further members that aren't given here. A pair of members is compared in the methods that have both. The methods disagree on it if two put it in opposite orders, each by more than any stated margin, and it's otherwise too close to tell if one is within that margin. Signs are counted likewise. A percentage is null where the mean size is within the margin. Agreement between methods doesn't show that they're right.", "quantities": [{"quantity": "adsorption energy, in eV", "methods_and_checks": ["Plane-wave PAW DFT, with one adsorbate in a periodic slab's cell. A learned potential proposed the poses, r²SCAN+rVV10 relaxed the best, and the other functionals took its lowest structure, which they relaxed again on metals and left as it was elsewhere, so another form may be lower in them. Each value is for the lowest structure found in which the adsorbate stays whole, counted from the clean slab and the free adsorbate, and is negative for binding. A member that reacted in every start, or in effect in its lowest structure, is missing. Reactions weren't searched for and no barrier was calculated, so a member with no remark on a lower product may be only metastable too. Members can also differ in their cell, as each one's coverage shows, and unlike surfaces in their slab's thickness and in how fully they're ended."], "members": [{"member": "RuO4", "note": "1.0 per nm²; hydrogen-bonded; counted from a metastable form of the clean slab; its class is unchecked against measurements", "r²SCAN+rVV10": -0.47, "rev-vdW-DF2": -0.31, "RPBE-D3": -0.35, "HSE06-D3": -0.45, "ωB97M-V": -0.39}, {"member": "RuCp2", "note": "1.0 per nm²; no bond to the surface; counted from a metastable form of the clean slab; its class is unchecked against measurements", "r²SCAN+rVV10": -0.58, "rev-vdW-DF2": -0.46, "RPBE-D3": -0.54, "HSE06-D3": -0.61, "ωB97M-V": -0.61}, {"member": "Ru(EtCp)2", "note": "1.0 per nm²; no bond to the surface; counted from a metastable form of the clean slab; its class is unchecked against measurements", "r²SCAN+rVV10": -0.85, "rev-vdW-DF2": -0.7, "RPBE-D3": -0.76, "HSE06-D3": -0.87, "ωB97M-V": -0.89}], "agreement": {"margin": 0.05, "all methods": {"on_each_member's_sign": {"agree": 3, "disagree": 0}, "on_each_pair's_order": {"agree": 3, "disagree": 0}}, "rev-vdW-DF2 against r²SCAN+rVV10": {"on_each_member's_sign": {"agree": 3, "disagree": 0}, "on_each_pair's_order": {"agree": 3, "disagree": 0}, "mean_difference": 0.143, "mean_absolute_difference_as_percent_of_the_mean_size": 22.6, "mean_absolute_difference_in_changes_between_members_as_percent_of_their_mean_size": 10.5}, "RPBE-D3 against r²SCAN+rVV10": {"on_each_member's_sign": {"agree": 3, "disagree": 0}, "on_each_pair's_order": {"agree": 3, "disagree": 0}, "mean_difference": 0.0833, "mean_absolute_difference_as_percent_of_the_mean_size": 13.2, "mean_absolute_difference_in_changes_between_members_as_percent_of_their_mean_size": 21.1}, "HSE06-D3 against r²SCAN+rVV10": {"on_each_member's_sign": {"agree": 3, "disagree": 0}, "on_each_pair's_order": {"agree": 3, "disagree": 0}, "mean_difference": -0.01, "mean_absolute_difference_as_percent_of_the_mean_size": 3.7, "mean_absolute_difference_in_changes_between_members_as_percent_of_their_mean_size": 13.2}, "ωB97M-V against r²SCAN+rVV10": {"on_each_member's_sign": {"agree": 3, "disagree": 0}, "on_each_pair's_order": {"agree": 3, "disagree": 0}, "mean_difference": 0.00333, "mean_absolute_difference_as_percent_of_the_mean_size": 7.9, "mean_absolute_difference_in_changes_between_members_as_percent_of_their_mean_size": 31.6}}}]}